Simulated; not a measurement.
{"formula": "Mn2WSe4", "space_group": "P1", "property": "altermagnetism and spin splitting", "method": {"name": "r²SCAN", "program": "dft", "known_error": "Its classing of a given order agreed with a second analysis for all 137 antiferromagnets in our tests, so it is as sure as the calculated order and structure."}, "notes": ["These values belong to the calculated collinear order, which may well not be the real one, and another order would have others.", "The values leave out spin–orbit coupling.", "The remaining notes are on the crystal's structure and ground state.", "Without a U, r²SCAN can turn an insulating sulfide or selenide with moments into a metal, as r²SCAN did GaV₄S₈ in our tests, though most such metals had no gap in HSE06 either.", "r²SCAN can give a metal moments that are too large, or that the real one lacks, and can choose the wrong order."], "caution": "The crystal's structure or ground state is in some doubt; see the notes after the results.", "structure": {"cell": {"a": 6.635, "b": 6.752, "c": 6.89, "alpha": 93.03, "beta": 92.02, "gamma": 94.26}, "sites": [["W", "1a", 0, 0, 0], ["W", "1a", 0.3007, 0.8087, 0.8709], ["Mn", "1a", 0.1019, 0.4368, 0.8191], ["Mn", "1a", 0.1435, 0.6932, 0.204], ["Mn", "1a", 0.7529, 0.6444, 0.9686], ["Mn", "1a", 0.9484, 0.7898, 0.6232], ["Se", "1a", 0.1716, 0.0956, 0.6804], ["Se", "1a", 0.2639, 0.6111, 0.5491], ["Se", "1a", 0.3337, 0.0119, 0.1944], ["Se", "1a", 0.4065, 0.5049, 0.0445], ["Se", "1a", 0.6727, 0.9599, 0.7915], ["Se", "1a", 0.7755, 0.4639, 0.6478], ["Se", "1a", 0.8236, 0.8523, 0.2816], ["Se", "1a", 0.9323, 0.3676, 0.1273]], "relaxed_in": "r²SCAN", "starting_structure": "a guess, made by putting other elements into a known structure and scaling its cell"}, "values": {"is_altermagnet": false, "largest_spin_moment_within_a_sphere_μB": 3.59}, "ground_state": {"method": "r²SCAN", "program": "dft", "energy_above_hull_meV_per_atom": 258, "magnetic_order": "antiferromagnetic"}, "notes_on_the_results": {"notes": ["In the calculated order, spins are opposed in all of the Mn2–W2 pairs at 2.68 Å and in all of the Mn1–W2 pairs at 2.75 Å. An element's sites are numbered as they come in the structure. The real crystal's pattern can be another.", "It isn't an altermagnet, since a translation takes one spin's atoms to the other's, which makes the two spins' bands the same at every k-point. None of the orders that were searched is one.", "The remaining notes are on the crystal's structure and ground state.", "Against the structure on which the magnetic orders were first compared, the lowest one's relaxation strains the crystal by up to 1.4% and shifts atoms by up to 0.10 Å."]}}